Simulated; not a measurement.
{"series": "Adsorption of the compounds SiX4 on amorphous HfO₂ with 6.7 OH per nm², beyond DFT", "what_changes": "the ligands", "about": "These values are gathered from the members' own records, and the series may have further members that aren't given here. A pair of members is compared in the methods that have both. The methods disagree on it if two put it in opposite orders, each by more than any stated margin, and it's otherwise too close to tell if one is within that margin. Signs are counted likewise. A percentage is null where the mean size is within the margin. Agreement between methods doesn't show that they're right.", "quantities": [{"quantity": "adsorption energy, in eV", "methods_and_checks": ["Plane-wave PAW DFT, with one adsorbate in a periodic slab's cell. A learned potential proposed the poses, r²SCAN+rVV10 relaxed the best, and the other functionals took its lowest structure, which they relaxed again on metals and left as it was elsewhere, so another form may be lower in them. Each value is for the lowest structure found in which the adsorbate stays whole, counted from the clean slab and the free adsorbate, and is negative for binding. A member that reacted in every start, or in effect in its lowest structure, is missing. Reactions weren't searched for and no barrier was calculated, so a member with no remark on a lower product may be only metastable too. Members can also differ in their cell, as each one's coverage shows, and unlike surfaces in their slab's thickness and in how fully they're ended. The methods beyond DFT are single points on r²SCAN+rVV10's structures. The RPA takes the whole slab and PBEsol's orbitals, and rSE adds renormalised single excitations. A CCSD(T)-corrected value is RPA+rSE's on the slab, or failing that r²SCAN+rVV10's, plus CCSD(T)'s difference from it on a capped cluster."], "members": [{"member": "SiH4", "note": "0.8 per nm²; H partly bonded to the surface's Hf at 2.63 Å, reaching below the outermost atoms; in r²SCAN+rVV10 its class is unchecked against measurements; in RPA+rSE its class is unchecked against measurements", "RPA+rSE": -0.41, "RPA": -0.26, "r²SCAN+rVV10": -0.4, "rev-vdW-DF2": -0.33, "RPBE-D3": -0.39, "HSE06-D3": -0.51, "ωB97M-V": -0.45}, {"member": "SiCl4", "note": "0.8 per nm²; Cl bonded to the surface's Hf at 2.67 Å, hydrogen-bonded; the search also met a lower product of a reaction, at -2.05 eV in r²SCAN+rVV10; in r²SCAN+rVV10 its class is unchecked against measurements; in RPA+rSE its class is unchecked against measurements", "RPA+rSE": -1.38, "RPA": -1.14, "r²SCAN+rVV10": -1.48, "rev-vdW-DF2": -1.16, "RPBE-D3": -0.89, "HSE06-D3": -1.66, "ωB97M-V": -1.53}], "agreement": {"margin": 0.05, "all methods": {"on_each_member's_sign": {"agree": 2, "disagree": 0}, "on_each_pair's_order": {"agree": 1, "disagree": 0}}, "RPA against RPA+rSE": {"on_each_member's_sign": {"agree": 2, "disagree": 0}, "on_each_pair's_order": {"agree": 1, "disagree": 0}, "mean_difference": 0.195, "mean_absolute_difference_as_percent_of_the_mean_size": 21.8, "mean_absolute_difference_in_changes_between_members_as_percent_of_their_mean_size": 9.3}, "r²SCAN+rVV10 against RPA+rSE": {"on_each_member's_sign": {"agree": 2, "disagree": 0}, "on_each_pair's_order": {"agree": 1, "disagree": 0}, "mean_difference": -0.045, "mean_absolute_difference_as_percent_of_the_mean_size": 6.1, "mean_absolute_difference_in_changes_between_members_as_percent_of_their_mean_size": 11.3}, "rev-vdW-DF2 against RPA+rSE": {"on_each_member's_sign": {"agree": 2, "disagree": 0}, "on_each_pair's_order": {"agree": 1, "disagree": 0}, "mean_difference": 0.15, "mean_absolute_difference_as_percent_of_the_mean_size": 16.8, "mean_absolute_difference_in_changes_between_members_as_percent_of_their_mean_size": 14.4}, "RPBE-D3 against RPA+rSE": {"on_each_member's_sign": {"agree": 2, "disagree": 0}, "on_each_pair's_order": {"agree": 1, "disagree": 0}, "mean_difference": 0.255, "mean_absolute_difference_as_percent_of_the_mean_size": 28.5, "mean_absolute_difference_in_changes_between_members_as_percent_of_their_mean_size": 48.5}, "HSE06-D3 against RPA+rSE": {"on_each_member's_sign": {"agree": 2, "disagree": 0}, "on_each_pair's_order": {"agree": 1, "disagree": 0}, "mean_difference": -0.19, "mean_absolute_difference_as_percent_of_the_mean_size": 21.2, "mean_absolute_difference_in_changes_between_members_as_percent_of_their_mean_size": 18.6}, "ωB97M-V against RPA+rSE": {"on_each_member's_sign": {"agree": 2, "disagree": 0}, "on_each_pair's_order": {"agree": 1, "disagree": 0}, "mean_difference": -0.095, "mean_absolute_difference_as_percent_of_the_mean_size": 10.6, "mean_absolute_difference_in_changes_between_members_as_percent_of_their_mean_size": 11.3}}}]}